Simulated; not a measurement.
{"property": "how strain changes a point defect's energies", "host": "α-quartz", "formula": "SiO2", "defect": "C on a site of Si paired with Ge on a site of Si", "symbol": "C_Si–Ge_Si", "method": "Plane-wave PAW DFT, in a supercell of 144 sites with one k-point away from Γ, Gaussian smearing of 0.01 eV and no symmetry, at 0 K and without vibrations, dispersion or spin–orbit coupling. Each charge starts from its own lowest site, structure and spin, which a search of many sites, rebonded shapes and random moves had found in r²SCAN and HSE06, without strain and with an older build. HSE06 relaxed the atoms to 0.005 eV/Å without strain, and to 0.01 at each strain of the series. DD-r²SCAN and r²SCAN each moved the atoms again, without strain. Each method has its own lattice and elastic constants, and its cutoff's middle is 510 eV in HSE06, 570 eV in DD-r²SCAN and 570 eV in r²SCAN. DD-r²SCAN is a dielectric-dependent global hybrid on r²SCAN, whose 41.7% of exact exchange is the inverse of r²SCAN's optical permittivity. G₀W₀ gives only the slope of the host's gap, on r²SCAN's orbitals and lattice and among 4×4×2 k-points, and warned that its gap or screening isn't converged. Each relaxed cell was searched for lower electronic states, with an open shell's net spin held. A strained one starts from the unstrained structure and magnetic order, so another form may come lower under strain. Dipoles come from the stress less the perfect supercell's, averaged over the defect's own symmetry. Charged formation energies have Kumagai and Oba's correction, with r²SCAN's static permittivity and its slope in the strain. Their dipoles take the band edge's own slope, in place of the program's estimated offset.", "known_error": "Against measurements, and as a share of their mean size, HSE06 missed the volumes of 12 dopants in Si, Ge, GaAs and diamond by 20% on average, the pressure shifts of 16 levels in Si, Ge, GaAs and InP by 19%, and the traceless dipoles of 6 defects in Si and diamond by 26%, with every clear sign right. Most of those levels' shifts are largely the band's own. No other host was checked, and so no oxide or nitride.", "definitions": "Strain and stress are positive in tension. The conventional cell's a lies along x and its b in the plane of x and y, and tensors are listed as xx, yy, zz, yz, xz and xy. The elastic dipole is minus the formation energy's slope in the strain, with the atoms' chemical potentials fixed. The relaxation volume is that energy's slope in the pressure, where 1 Å³ is 6.24 meV/GPa. It's the crystal's change of volume at a fixed number of sites. An atom's listed neighbours are only its nearest, and may leave out bonds that are over about a tenth longer. A charged defect's values depend on where its electrons go, and have the Fermi level tied to the valence band's top unless they name the conduction band. Where a strain splits either edge, dipoles and slopes take its mean, while the series takes the highest valence state and the lowest conduction one. Under biaxial strain the crystal is a film on the named plane with a free face, and under uniaxial stress a bar along the named direction with free sides, both by linear elasticity. Slopes are for the printed orientation under each equivalent plane or direction. The series takes at each sign the one that lowers the energy most, as if the defect could turn. Each charge is oriented and turned by itself, so the difference of two charges' printed slopes needn't be a level's. The values hold only for the printed form and its copies under the host's symmetry. Any form on an unlike site or along an unlike bond wasn't strained, though it can lie close in energy and have slopes of the other sign.", "notes": ["In this host relaxation volumes, and the slopes that follow from them, can depend on the supercell's size. In r²SCAN a larger supercell changed 5 of 14 tested states' relaxation volumes in this host by 12 to 26%.", "A charged state's volume from the pressure series' energies is rough in this host. A level that involves a strongly relaxed state can depend on the cell. ", "By the search it can also take the charge -2, at which it wasn't strained.", "All the methods share a supercell and k-point that needn't have the host's symmetry. Where an unpaired electron has nearly equal orbitals to choose from, that can pick one or turn the dipole."], "host_crystal": {"space_group": "P3_221", "a_b_c_Å": {"HSE06": [4.982, 4.982, 5.467], "DD-r²SCAN": [4.904, 4.904, 5.392], "r²SCAN": [4.919, 4.919, 5.416]}, "volume_per_atom_Å3": {"HSE06": 13.06, "DD-r²SCAN": 12.48, "r²SCAN": 12.61}, "bulk_modulus_GPa": {"HSE06": 32, "DD-r²SCAN": 36, "r²SCAN": 38}, "elastic_constants_in_HSE06_GPa": {"C11": 87, "C12": -3, "C13": 7, "C14": 20, "C24": -20, "C33": 94, "C44": 55, "C56": 20, "C66": 45}, "band_gap_eV": {"HSE06": 7.7, "DD-r²SCAN": 10.63, "r²SCAN": 6.61}, "gap_under_pressure_meV_per_GPa": {"HSE06": 105.0, "DD-r²SCAN": 129.0, "r²SCAN": 93.1, "G₀W₀": 77.2}, "dipole_to_add_per_unit_charge_for_the_conduction_band_in_HSE06_eV": [3.5, 3.5, 3.0, 0.0, 0.0, 0.0]}, "states": [{"charge": 1, "net_spin_μB": 1, "structure_in_HSE06": {"point_group_within_0.04_Å": "1", "in_words": "One C has 3 O at 1.27 to 1.28 Å, and lies 0.71 Å from a site of Si, which in the perfect crystal has 4 neighbours at a mean 1.61 Å. One Ge has 4 O at 1.70 to 1.83 Å, and lies on a site of Si, which in the perfect crystal has 4 neighbours at a mean 1.61 Å. The host's other largest moves are O by 0.40 Å, O by 0.31 Å and O by 0.30 Å. The largest moments, in μB, are 0.87 on O.", "nearest_atoms_Å": ["C -0.94 0.89 -0.68", "Ge 0.88 -0.92 0.68", "O -1.42 0.14 -1.59", "O 0.08 0.59 0.03", "O -1.54 1.99 -0.46", "O 1.02 -2.02 -0.61", "O -0.20 -1.48 1.89", "O 2.37 -0.42 1.36", "O 0.55 1.86 -2.49", "O -1.96 4.56 -0.23"]}, "Bader_charges_and_volumes_in_HSE06": "C +2.50 e and 2.5 Å³; Ge +2.64 e and 7.6 Å³; the perfect host's O -1.68 e and 18.2 Å³; the perfect host's Si +3.35 e and 2.7 Å³", "elastic_dipole_eV": {"HSE06": [-2.0, -4.9, -2.6, -2.3, -3.1, 2.6], "DD-r²SCAN": [-2.0, -5.0, -2.1, -2.2, -3.1, 2.0], "r²SCAN": [-1.7, -4.6, -1.7, -2.0, -3.1, 1.8]}, "relaxation_volume_Å3": {"HSE06": -16.2, "DD-r²SCAN": -13.8, "r²SCAN": -11.6}, "relaxation_volume_with_the_Fermi_level_at_the_conduction_band_Å3": {"HSE06": 0.6, "DD-r²SCAN": 6.8, "r²SCAN": 3.3}, "slopes_of_the_formation_energy": {"meV_per_%_of_biaxial_strain": {"(0 0 1)": {"HSE06": 66, "DD-r²SCAN": 66, "r²SCAN": 59}}, "meV_per_%_of_strain_under_uniaxial_stress": {"[1 0 0]": {"HSE06": 8, "DD-r²SCAN": 2, "r²SCAN": 1}, "[1 1 0]": {"HSE06": 10, "DD-r²SCAN": 10, "r²SCAN": 9}, "[0 1 0]": {"HSE06": 77, "DD-r²SCAN": 73, "r²SCAN": 63}}}}, {"charge": 0, "net_spin_μB": 0, "structure_in_HSE06": {"point_group_within_0.1_Å": "1", "in_words": "One C has 4 O at 1.38 to 1.39 Å, and lies on a site of Si, which in the perfect crystal has 4 neighbours at a mean 1.61 Å. One Ge has 4 O at 1.73 to 1.76 Å, and lies 0.20 Å from a site of Si, which in the perfect crystal has 4 neighbours at a mean 1.61 Å. The host's other largest moves are O by 0.36 Å, O by 0.32 Å and O by 0.30 Å.", "nearest_atoms_Å": ["C -0.69 0.97 -0.86", "Ge 0.63 -1.00 0.86", "O -1.46 -0.07 -1.34", "O 0.11 1.46 -1.88", "O -1.54 1.95 -0.37", "O 0.13 0.55 0.19", "O 0.77 -2.24 -0.34", "O 2.14 -0.72 1.65", "O -0.45 -1.59 2.07", "O -2.88 -0.68 -3.57"]}, "Bader_charges_and_volumes_in_HSE06": "C +2.31 e and 2.2 Å³; Ge +2.65 e and 7.5 Å³", "elastic_dipole_eV": {"HSE06": [-3.2, -9.7, -7.3, -0.2, -0.5, -0.8], "DD-r²SCAN": [-3.0, -9.5, -7.1, 0.0, -0.4, -0.9], "r²SCAN": [-2.8, -8.6, -6.5, 0.0, -0.4, -0.8]}, "relaxation_volume_Å3": {"HSE06": -33.5, "DD-r²SCAN": -28.8, "r²SCAN": -24.8}, "slopes_of_the_formation_energy": {"meV_per_%_of_biaxial_strain": {"(0 0 1)": {"HSE06": 117, "DD-r²SCAN": 113, "r²SCAN": 99}}, "meV_per_%_of_strain_under_uniaxial_stress": {"[1 0 0]": {"HSE06": 21, "DD-r²SCAN": 11, "r²SCAN": 7}, "[1 1 0]": {"HSE06": 80, "DD-r²SCAN": 74, "r²SCAN": 65}, "[0 1 0]": {"HSE06": 68, "DD-r²SCAN": 59, "r²SCAN": 51}}}}], "levels": [{"transition": "(+1/0)", "above_the_valence_band_eV": {"HSE06": 0.91, "DD-r²SCAN": 2.59, "r²SCAN": 0.04}, "growth_of_its_distance_from_the_valence_band_meV_per_GPa": {"HSE06": -108, "DD-r²SCAN": -93, "r²SCAN": -83}, "growth_of_its_distance_from_the_conduction_band_meV_per_GPa": {"HSE06": 213, "DD-r²SCAN": 222, "r²SCAN": 176}}], "agreement_of_the_methods": "Each of the defect's volumes and slopes has 3 methods. Of the 12 that aren't close to zero, they agree on every sign, and their range is a median 22% of the largest size. They agree on the order of the charges' volumes.", "series_in_HSE06": {"hydrostatic_pressure": {"volume_change_%": [-1.5, 0.0, 1.5], "pressure_GPa": [0.52, 0.0, -0.45], "band_gap_eV": [7.754, 7.702, 7.649], "charge_+1": {"change_in_formation_energy_meV": [-47, 0, 53], "the_same_at_the_conduction_band_meV": [5, 0, 0], "mean_distance_from_C_to_its_3_nearest_O_Å": [1.275, 1.276, 1.276], "mean_distance_from_Ge_to_its_4_nearest_O_Å": [1.738, 1.739, 1.739]}, "charge_0": {"change_in_formation_energy_meV": [-100, 0, 105], "mean_distance_from_C_to_its_4_nearest_O_Å": [1.386, 1.386, 1.387], "mean_distance_from_Ge_to_its_4_nearest_O_Å": [1.736, 1.736, 1.737]}, "(+1/0)_above_the_valence_band_eV": [0.858, 0.911, 0.962]}, "biaxial_strain_on_(0 0 1)": {"strain_%": [-2.0, -1.0, 0.0, 1.0, 2.0], "stress_GPa": [-1.82, -0.88, 0.0, 0.78, 1.53], "volume_change_per_unit_strain": 1.85, "band_gap_eV": [7.834, 7.768, 7.702, 7.633, 7.55], "rise_of_the_valence_top_beyond_its_mean_slope_meV": [-1, -1, 0, 4, 21], "charge_+1": {"change_in_formation_energy_meV": [-132, -66, 0, 69, 150], "the_same_at_the_conduction_band_meV": [-1, 0, 0, 0, -2], "mean_distance_from_C_to_its_3_nearest_O_Å": [1.275, 1.275, 1.276, 1.276, 1.277], "mean_distance_from_Ge_to_its_4_nearest_O_Å": [1.737, 1.738, 1.739, 1.74, 1.741]}, "charge_0": {"change_in_formation_energy_meV": [-229, -117, 0, 123, 254], "mean_distance_from_C_to_its_4_nearest_O_Å": [1.385, 1.386, 1.386, 1.387, 1.388], "mean_distance_from_Ge_to_its_4_nearest_O_Å": [1.735, 1.736, 1.736, 1.737, 1.737]}, "(+1/0)_above_the_valence_band_eV": [0.813, 0.859, 0.911, 0.965, 1.014]}, "uniaxial_stress_along_[1 0 0]_unless_another_is_named": {"strain_%": [-1.0, 0.0, 1.0], "stress_GPa": [-0.8, 0.0, 0.8], "volume_change_per_unit_strain": 0.89, "band_gap_eV": [7.733, 7.702, 7.657], "rise_of_the_valence_top_beyond_its_mean_slope_meV": [0, 0, 13], "charge_+1": {"direction": ["[0 1 0]", null, "[1 0 0]"], "change_in_formation_energy_meV": [-75, 0, 20], "the_same_at_the_conduction_band_meV": [-45, 0, -25], "mean_distance_from_C_to_its_3_nearest_O_Å": [1.275, 1.276, 1.276], "mean_distance_from_Ge_to_its_4_nearest_O_Å": [1.738, 1.739, 1.739]}, "charge_0": {"direction": ["[1 1 0]", null, "[1 0 0]"], "change_in_formation_energy_meV": [-78, 0, 23], "mean_distance_from_C_to_its_4_nearest_O_Å": [1.386, 1.386, 1.387], "mean_distance_from_Ge_to_its_4_nearest_O_Å": [1.736, 1.736, 1.737]}, "(+1/0)_above_the_valence_band_eV": [0.907, 0.911, 0.914]}}, "run_times": ["HSE06 relaxation and search for lower states of the perfect supercell, in the DFT code (144 atoms): 24 s on one H200.", "HSE06 relaxation and search for lower states, in the DFT code, 2 runs (144 atoms): 33 s each on one H100.", "HSE06 relaxations and searches for lower states under strain of the perfect supercell, in the DFT code, 2 runs (144 atoms): 36 to 37 s each on one H100.", "HSE06 relaxations and searches for lower states under strain of the perfect supercell, in the DFT code, 3 runs (144 atoms): 38 to 68 s each on one H200.", "HSE06 relaxations and searches for lower states under strain, in the DFT code, 2 runs (144 atoms): 149 to 226 s each on one H100.", "DD-r²SCAN relaxation and search for lower states of the perfect supercell, in the DFT code (144 atoms): 47 s on one H200.", "DD-r²SCAN relaxation and search for lower states, in the DFT code, 2 runs (144 atoms): 49 to 64 s each on one H100.", "r²SCAN relaxation and search for lower states of the perfect supercell, in the DFT code (144 atoms): 97 s on 8 vCPUs (AMD EPYC).", "r²SCAN relaxation and search for lower states, in the DFT code, 2 runs (144 atoms): 145 to 289 s each on 8 vCPUs (AMD EPYC 9755)."]}